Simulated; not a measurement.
{"material": "Fd-3m LaNi₂(100) on C2/m Y₂Si₂O₇(110)", "family": "metals on semiconductors and insulators", "design": {"substrate": "Y2Si2O7", "film": "LaNi2", "fit": 1}, "method": "One abrupt interface between two stoichiometric slabs in vacuum, at 0 K, with the film strained to the substrate. Indices are on the axes of each space group's standard setting. Each crystal was relaxed beforehand in r²SCAN+rVV10 in VASP. The learned potential PET-MAD ranked its faces and endings, and with D3 chose the arrangement, and but for magnetic metals and some other magnets set the film's thinning and inner displacements and each slab's far face, which DFT holds as they are. r²SCAN+rVV10 in our DFT code (PAW, 480 eV, dipole correction) relaxed up to 6 Å on each side of the interface, and the same atoms of each slab alone, for up to three pairs of endings. The values are those of the pair with the highest work of separation less the cost of its two cuts, which is the potential's less what the bare slabs gain in DFT. Band edges are those of the unstrained bulk crystals in HSE06, plus any spin–orbit shift from r²SCAN in VASP, lined up by the atoms' potentials in each slab's middle, and followed to the interface along any field there.", "check_against_measurements": {"summary": "The barriers were compared with published measurements on 249 pairs, whatever face was measured and with a pair's two barriers related by its measured gap, and were 0.45 eV off for electrons and 0.53 for holes (root mean square), with the largest misses on wide gaps. Their differences between two substrates under one metal beat predicting none, though for electrons only narrowly without the gaps of over 5 eV, but those between two metals on one substrate didn't: they were 0.44 eV off against 0.38, though 70% of those measured at 0.2 eV or more had the right sign. The works were compared with those of 62 pairs, mostly from liquid drops on ceramics or glass and then raised by 28% (the median by which the solid metals' calculated surface energies exceed their liquids' measured surface tensions), and were 0.76 J/m² too high on average, most of all on nitrides, SiC and diamond, and their differences were worse than predicting none (1.04 against 0.54 J/m²). The dipole is unchecked. Where two metals' barriers were calculated to differ by 0.65 eV or more, the measured difference was typically a third of that, so a ranking of metals is the calculation's, and may not hold in real contacts. The 25 electron barriers that were calculated at 0.6 eV or less, with 1.5 eV or more for holes, were 0.5 eV too low on average. About a fifth of the library was added after this comparison: most of its magnets, ordered alloys and semimetals, every crystal of over 24 atoms, and those with Pr, Nd or a noble gas. Eleven electron barriers with those metals, seven of them Cr's, were then 0.77 eV off, or 0.43 without Cr on BN, which was 2.2 eV too low. Three more were stopped unfinished.", "properties": {"electron barrier": {"bar": "missed, with an error in a change of substrate of 0.63 eV, against a bar of 0.40 and 1.31 for predicting no change", "least_change_taken_as_resolved": "0.65 eV"}, "hole barrier": {"bar": "missed, with an error in a change of substrate of 0.80 eV, against a bar of 0.40 and 1.71 for predicting no change", "least_change_taken_as_resolved": "0.8 eV"}}, "failed": {"a barrier's change between two metals on one substrate": "an error of 0.44 eV, against a bar of 0.40 and 0.38 for predicting no change", "work of separation": "an error in a change of 1.04 J/m², against a bar of 0.45 and 0.54 for predicting no change"}}, "known_limit": "Against measurements of liquid metals on crystals with a gap, this method's works of separation did worse than predicting no change. They are those of ideal, clean faces, and can be many times the measured ones, above all on diamond, SiC and nitrides.", "warnings": ["Nothing tests how far the two crystals would react in time, or whether this interface could be grown. Other faces, endings or oxygen contents can give very different values."], "caution": "Some of these results are doubtful; see the notes after them.", "substrate": {"formula": "Y2Si2O7", "space_group": "C2/m", "lattice_lengths_A": [6.876, 8.965, 4.718], "face": "(110)", "cells_in_the_ending": 1, "outer_planes_before_relaxing": "O₂, Y at 0.4 Å, Si at 0.9 Å, O at 1.6 Å", "on_the_relaxed_bare_face": "each element's outermost atom lies at a depth of 0.0 Å for O, 0.6 Å for Y and 0.9 Å for Si", "hse06_gap_eV": 6.62, "r2scan_rvv10_gap_without_spin_orbit_coupling_eV": 5.37, "spin_orbit_coupling_included": true, "bare_ionisation_energy_eV": 7.84, "bare_electron_affinity_eV": 1.22}, "film": {"formula": "LaNi2", "space_group": "Fd-3m", "lattice_lengths_A": [7.277, 7.277, 7.277], "face": "(100)", "cells_in_the_ending": 1, "outer_planes_before_relaxing": "La, Ni₂ at 0.9 Å, La at 1.8 Å, Ni₂ at 2.7 Å", "on_the_relaxed_bare_face": "each element's outermost atom lies at a depth of 0.0 Å for La and 2.0 Å for Ni", "note": "The lattice lengths are the unstrained crystal's, and the bare levels the strained film's.", "bare_work_function_eV": 2.47}, "fit": "4 cells of LaNi₂(100) on 4 of Y₂Si₂O₇(110), with [01-1] along [1-14], in 105.8 Å² and 260 atoms; the film is strained by +1.7% and −1.8% in the plane and +0.2% along its normal", "values": {"electron_barrier_eV": 1.7, "hole_barrier_eV": 4.92, "work_of_separation_J_per_m2": 1.17, "shortest_distance_across_A": 2.43, "interface_dipole_eV": -0.45}, "standard_errors": {"work_of_separation_J_per_m2": 0.04, "electron_barrier_eV": 0.12, "hole_barrier_eV": 0.12, "interface_dipole_eV": 0.08, "shortest_distance_across_A": 0.21}, "definitions": {"electron_barrier_eV": "The substrate's conduction edge less the Fermi level.", "hole_barrier_eV": "The Fermi level less the substrate's valence edge.", "work_of_separation_J_per_m2": "The energy to part the interface into two relaxed slabs, with the film still strained.", "shortest_distance_across_A": "The shortest distance between an atom of the substrate and one of the film.", "interface_dipole_eV": "How far joining raises the film's levels against the substrate's, from where a common vacuum level puts them.", "standard_errors": "Rough allowances for tied endings, a field in a slab, charge in r²SCAN's bands or a semimetal's gap on the k-mesh. They aren't statistical, and leave out the method's own error."}, "search": ["the learned potential PET-MAD, with D3's dispersion, relaxed 32 placings of 3 pairs of endings, and has a work of separation of 1.20 J/m² for this one", "Y₂Si₂O₇ ends, before relaxing and in one cell of its face, in O₂, Y at 0.4 Å, Si at 0.9 Å, O at 1.6 Å", "LaNi₂ ends, before relaxing and in one cell of its face, in La, Ni₂ at 0.9 Å, La at 1.8 Å, Ni₂ at 2.7 Å"], "other_endings": ["in the same DFT with LaNi₂ ending in La, Ni at 0.9 Å, Ni₂ at 2.7 Å (the cut goes through a plane of Ni₂, and leaves it partly filled, with Ni), which ranks 0.05 J/m² behind: electron barrier 1.88 eV, hole barrier 4.74 eV, dipole −0.40 eV and work of separation 1.26 J/m², with a bare work function of 2.70 eV for LaNi₂ and La–O nearest across (its joined cell's furthest atom, of La, moved 2.90 Å; less sure, for a rearranged joined cell, a rearranged bare slab and a slab that may have changed form)", "in the same DFT with LaNi₂ ending in Ni₂, La at 0.9 Å, Ni₂ at 1.8 Å, La at 2.7 Å, which ranks 0.13 J/m² behind: electron barrier 1.93 eV, hole barrier 4.68 eV, dipole −0.30 eV and work of separation 1.09 J/m², with a bare work function of 2.86 eV for LaNi₂ and Ni–O nearest across (its joined cell's furthest atom, of La, moved 2.25 Å; less sure, for a rearranged joined cell and a rearranged bare slab)", "another pair of endings ties with the first, in this ranking or in the potential's alone, so its values could have come first"], "bonding": "shortest distance across 2.43 Å (La–O, the film's atom first); contacts within 1.17 times their covalent radii and 0.7 Å of both atoms' shortest: La–O 8.5 per nm² at 2.43–2.87 Å, Ni–Y 0.9 per nm² at 2.65 Å, La–Si 1.9 per nm² at 3.09–3.12 Å, La–Y 0.9 per nm² at 4.15 Å", "structure": {"cell_A": [[8.736, 5.606, 0.0], [-1.398, 11.211, 0.0], [0.0, 0.0, 48.0]], "symbols": "O O Y Si O O O Si Y O O O O Y Si O O O Si Y O O O O Y Si O O O Si Y O O O O Y Si O O O Si Y O O O O Y Si O O O Si Y O O O O Y Si O O O Si Y O O O O Y Si O O O Si Y O O O O Y Si O O O Si Y O O O O Y Si O O O Si Y O O O O Y Si O O O Si Y O O O O Y Si O O O Si Y O O O O Y Si O O O Si Y O O O O Y Si O O O Si Y O O O O Y Si O O O Si Y O O O O Y Si O O O Si Y O O O O Y Si O O O Si Y O O Ni Ni La Ni Ni La Ni Ni La Ni Ni La Ni Ni La Ni Ni La Ni Ni La Ni Ni La Ni Ni La Ni Ni La Ni Ni La Ni Ni La Ni Ni La Ni Ni La Ni Ni La Ni Ni La Ni Ni La Ni Ni La Ni Ni La Ni Ni La Ni Ni La Ni Ni La Ni Ni La Ni Ni La Ni Ni La Ni Ni La Ni Ni La Ni Ni La", "substrate_atoms": 176, "positions_from_the_learned_potential_A": [[1.44, 11.61, 7.28], [8.34, 8.33, 7.02], [1.14, 4.12, 7.64], [2.1, 12.91, 7.97], [2.37, 2.68, 8.7], [3.05, 12.39, 9.22], [0.44, 4.53, 9.64], [-1.14, 11.32, 10.34], [1.89, 3.09, 10.84], [3.04, 5.03, 11.14], [1.18, 1.02, 11.34], [3.34, 2.36, 12.49], [0.75, 4.02, 12.52], [1.22, 11.5, 12.92], [4.26, 3.36, 13.39], [3.34, 4.51, 14.1], [0.26, 2.48, 14.56], [0.5, 11.67, 15.03], [0.98, 1.6, 15.74], [2.62, 4.67, 16.21], [3.1, 12.15, 16.61], [1.9, 2.6, 16.64], [4.04, 3.93, 17.87], [1.45, 5.58, 17.9], [1.92, 13.06, 18.3], [0.25, 4.93, 18.77], [0.02, 0.46, 19.48], [0.96, 4.04, 19.95], [2.6, 2.02, 20.41], [1.68, 3.16, 21.12], [2.62, 11.84, 21.59], [0.48, 2.51, 21.99], [2.6, 4.16, 22.02], [-0.0, 5.53, 23.14], [1.48, 12.8, 23.31], [4.1, 3.44, 23.67], [0.31, 12.04, 24.13], [0.85, 1.95, 24.97], [1.26, 5.25, 25.21], [3.36, 3.94, 25.89], [2.15, 4.87, 26.51], [0.09, 2.17, 26.99], [1.24, 4.05, 27.58], [2.67, 11.49, 27.28], [2.14, 6.01, 7.28], [7.65, 13.94, 7.02], [0.44, 9.73, 7.64], [2.8, 7.31, 7.97], [1.67, 8.29, 8.7], [3.75, 6.79, 9.22], [-0.26, 10.13, 9.64], [-0.44, 5.72, 10.34], [1.19, 8.7, 10.84], [2.34, 10.64, 11.14], [0.48, 6.63, 11.34], [2.64, 7.97, 12.49], [0.05, 9.62, 12.52], [1.92, 5.89, 12.92], [3.57, 8.97, 13.39], [2.64, 10.11, 14.1], [-0.44, 8.09, 14.56], [1.2, 6.06, 15.03], [0.28, 7.2, 15.74], [1.92, 10.28, 16.21], [3.79, 6.55, 16.61], [1.2, 8.2, 16.64], [3.34, 9.53, 17.87], [0.75, 11.19, 17.9], [2.62, 7.45, 18.3], [-0.45, 10.53, 18.77], [-0.68, 6.07, 19.48], [0.26, 9.65, 19.95], [1.9, 7.62, 20.41], [0.98, 8.77, 21.12], [3.32, 6.24, 21.59], [-0.22, 8.11, 21.99], [1.9, 9.77, 22.02], [-0.65, 11.1, 23.24], [2.21, 7.06, 23.43], [3.36, 9.0, 23.64], [0.9, 6.44, 24.14], [0.11, 7.6, 24.94], [1.08, 11.01, 25.15], [2.93, 9.25, 25.82], [1.91, 10.38, 26.38], [-0.39, 7.83, 27.14], [0.83, 9.64, 27.36], [2.65, 6.24, 27.25], [6.86, 6.01, 7.28], [3.63, 8.33, 7.02], [5.16, 9.73, 7.64], [7.52, 7.31, 7.97], [6.39, 8.29, 8.7], [8.47, 6.79, 9.22], [4.46, 10.13, 9.64], [4.28, 5.72, 10.34], [5.91, 8.7, 10.84], [7.06, 10.64, 11.14], [5.2, 6.63, 11.34], [7.36, 7.97, 12.49], [4.76, 9.62, 12.52], [6.64, 5.89, 12.92], [8.28, 8.97, 13.39], [7.36, 10.11, 14.1], [4.28, 8.09, 14.56], [5.92, 6.06, 15.03], [4.99, 7.2, 15.74], [6.64, 10.28, 16.21], [8.51, 6.55, 16.61], [5.92, 8.2, 16.64], [8.06, 9.53, 17.87], [5.46, 11.19, 17.9], [7.34, 7.45, 18.3], [4.26, 10.53, 18.77], [4.04, 6.07, 19.48], [4.98, 9.65, 19.95], [6.62, 7.62, 20.41], [5.69, 8.77, 21.12], [8.04, 6.24, 21.59], [4.49, 8.11, 21.99], [6.62, 9.77, 22.02], [3.99, 11.11, 23.21], [6.93, 7.12, 23.4], [8.11, 9.04, 23.68], [5.74, 6.3, 24.12], [4.9, 7.3, 25.1], [5.65, 10.85, 25.07], [7.54, 9.21, 25.89], [6.48, 10.34, 26.37], [4.17, 7.89, 27.07], [5.44, 9.66, 27.41], [7.66, 5.95, 26.94], [6.16, 11.61, 7.28], [2.93, 13.94, 7.02], [5.85, 4.12, 7.64], [6.82, 12.91, 7.97], [5.69, 13.89, 8.7], [7.77, 12.39, 9.22], [5.16, 4.53, 9.64], [3.58, 11.32, 10.34], [5.21, 14.3, 10.84], [7.76, 5.03, 11.14], [4.5, 12.23, 11.34], [6.66, 13.57, 12.49], [5.46, 4.02, 12.52], [5.94, 11.5, 12.92], [7.58, 14.57, 13.39], [6.66, 15.72, 14.1], [3.58, 13.69, 14.56], [5.22, 11.67, 15.03], [4.3, 12.81, 15.74], [5.94, 15.89, 16.21], [7.81, 12.15, 16.61], [5.22, 13.81, 16.64], [7.36, 15.14, 17.87], [6.16, 5.58, 17.9], [6.64, 13.06, 18.3], [4.96, 4.93, 18.77], [3.34, 11.67, 19.48], [5.68, 4.04, 19.95], [5.92, 13.23, 20.41], [4.99, 14.37, 21.12], [7.34, 11.84, 21.59], [3.79, 13.72, 21.99], [5.92, 15.37, 22.02], [4.75, 5.51, 23.11], [6.15, 12.76, 23.37], [7.36, 14.61, 23.69], [4.93, 12.04, 24.17], [4.03, 13.12, 25.01], [6.41, 4.94, 24.84], [7.01, 14.79, 25.92], [5.78, 15.78, 26.24], [3.08, 13.71, 27.07], [4.8, 15.02, 27.26], [7.11, 11.61, 27.17], [-0.34, 9.96, 40.98], [6.19, 14.2, 40.98], [7.26, 5.79, 40.96], [4.38, 5.37, 39.45], [4.35, 14.6, 39.45], [7.29, 14.89, 38.64], [6.19, 5.1, 37.72], [8.31, 6.46, 37.73], [5.11, 13.49, 36.85], [6.57, 15.94, 35.92], [6.52, 6.83, 35.91], [5.06, 4.38, 34.99], [-0.36, 9.94, 34.05], [6.34, 14.19, 34.17], [7.22, 5.82, 33.07], [4.32, 5.6, 32.35], [4.53, 14.58, 32.6], [7.22, 14.69, 31.25], [5.03, 4.15, 30.65], [8.44, 6.58, 30.47], [5.04, 11.6, 28.82], [4.03, 12.77, 40.98], [1.82, 11.4, 40.98], [2.89, 2.99, 40.96], [0.02, 2.57, 39.45], [-0.02, 11.8, 39.45], [2.92, 12.09, 38.64], [1.82, 2.3, 37.72], [3.94, 3.66, 37.73], [0.74, 10.68, 36.85], [2.21, 13.14, 35.92], [2.16, 4.03, 35.91], [0.7, 1.58, 34.99], [4.0, 12.81, 34.22], [1.79, 11.46, 34.1], [2.57, 3.49, 32.81], [-0.15, 2.6, 32.33], [-0.01, 11.71, 32.28], [3.04, 12.37, 31.65], [1.61, 2.23, 30.54], [3.7, 2.59, 29.69], [1.13, 10.82, 29.43], [2.55, 5.76, 40.98], [0.34, 4.4, 40.98], [0.01, 7.19, 40.96], [5.87, 12.38, 39.45], [7.23, 10.4, 39.45], [1.44, 5.08, 38.64], [7.67, 12.11, 37.72], [1.06, 7.86, 37.73], [7.99, 9.28, 36.85], [0.72, 6.13, 35.92], [-0.73, 8.24, 35.91], [6.55, 11.39, 34.99], [2.58, 5.83, 34.19], [0.3, 4.31, 34.2], [0.29, 6.8, 32.93], [5.9, 12.48, 32.48], [7.29, 10.24, 32.4], [-0.34, 4.04, 29.88], [7.61, 12.09, 30.56], [1.0, 7.93, 30.48], [6.56, 5.38, 29.15], [6.91, 8.56, 40.98], [4.71, 7.2, 40.98], [4.37, 9.99, 40.96], [1.5, 9.57, 39.45], [2.87, 7.59, 39.45], [5.81, 7.88, 38.64], [3.3, 9.31, 37.72], [5.43, 10.66, 37.73], [3.62, 6.48, 36.85], [5.09, 8.93, 35.92], [3.64, 11.04, 35.91], [2.18, 8.58, 34.99], [6.85, 8.53, 34.1], [4.73, 7.24, 34.1], [4.31, 9.95, 33.29], [1.39, 9.68, 32.29], [2.87, 7.53, 32.24], [5.43, 7.87, 30.96], [3.16, 9.36, 30.57], [5.49, 10.69, 30.91], [2.67, 5.79, 29.73]], "relaxed_positions_A": [[1.44, 11.61, 7.28], [8.34, 8.33, 7.02], [1.14, 4.12, 7.64], [2.1, 12.91, 7.97], [2.37, 2.68, 8.7], [3.05, 12.39, 9.22], [0.44, 4.53, 9.64], [-1.14, 11.32, 10.34], [1.89, 3.09, 10.84], [3.04, 5.03, 11.14], [1.18, 1.02, 11.34], [3.34, 2.36, 12.49], [0.75, 4.02, 12.52], [1.22, 11.5, 12.92], [4.26, 3.36, 13.39], [3.34, 4.51, 14.1], [0.26, 2.48, 14.56], [0.5, 11.67, 15.03], [0.98, 1.6, 15.74], [2.62, 4.67, 16.21], [3.1, 12.15, 16.61], [1.9, 2.6, 16.64], [4.04, 3.93, 17.87], [1.45, 5.58, 17.9], [1.92, 13.06, 18.3], [0.25, 4.93, 18.77], [0.02, 0.46, 19.48], [0.96, 4.04, 19.95], [2.6, 2.02, 20.41], [1.68, 3.16, 21.12], [2.62, 11.84, 21.59], [0.48, 2.51, 21.99], [2.6, 4.16, 22.02], [0.0, 5.53, 23.13], [1.47, 12.8, 23.31], [4.11, 3.43, 23.71], [0.3, 12.04, 24.13], [0.82, 1.93, 24.96], [1.29, 5.29, 25.22], [3.3, 3.85, 25.86], [2.15, 4.83, 26.52], [0.07, 2.14, 27.04], [1.17, 4.06, 27.56], [2.66, 11.43, 27.28], [2.14, 6.01, 7.28], [7.65, 13.94, 7.02], [0.44, 9.73, 7.64], [2.8, 7.31, 7.97], [1.67, 8.29, 8.7], [3.75, 6.79, 9.22], [-0.26, 10.13, 9.64], [-0.44, 5.72, 10.34], [1.19, 8.7, 10.84], [2.34, 10.64, 11.14], [0.48, 6.63, 11.34], [2.64, 7.97, 12.49], [0.05, 9.62, 12.52], [1.92, 5.89, 12.92], [3.57, 8.97, 13.39], [2.64, 10.11, 14.1], [-0.44, 8.09, 14.56], [1.2, 6.06, 15.03], [0.28, 7.2, 15.74], [1.92, 10.28, 16.21], [3.79, 6.55, 16.61], [1.2, 8.2, 16.64], [3.34, 9.53, 17.87], [0.75, 11.19, 17.9], [2.62, 7.45, 18.3], [-0.45, 10.53, 18.77], [-0.68, 6.07, 19.48], [0.26, 9.65, 19.95], [1.9, 7.62, 20.41], [0.98, 8.77, 21.12], [3.32, 6.24, 21.59], [-0.22, 8.11, 21.99], [1.9, 9.77, 22.02], [-0.65, 11.1, 23.2], [2.2, 7.09, 23.39], [3.38, 9.01, 23.67], [0.91, 6.45, 24.13], [0.08, 7.62, 24.91], [1.06, 11.0, 25.15], [2.86, 9.19, 25.81], [1.87, 10.33, 26.4], [-0.49, 7.86, 27.08], [0.79, 9.62, 27.38], [2.77, 6.15, 27.25], [6.86, 6.01, 7.28], [3.63, 8.33, 7.02], [5.16, 9.73, 7.64], [7.52, 7.31, 7.97], [6.39, 8.29, 8.7], [8.47, 6.79, 9.22], [4.46, 10.13, 9.64], [4.28, 5.72, 10.34], [5.91, 8.7, 10.84], [7.06, 10.64, 11.14], [5.2, 6.63, 11.34], [7.36, 7.97, 12.49], [4.76, 9.62, 12.52], [6.64, 5.89, 12.92], [8.28, 8.97, 13.39], [7.36, 10.11, 14.1], [4.28, 8.09, 14.56], [5.92, 6.06, 15.03], [4.99, 7.2, 15.74], [6.64, 10.28, 16.21], [8.51, 6.55, 16.61], [5.92, 8.2, 16.64], [8.06, 9.53, 17.87], [5.46, 11.19, 17.9], [7.34, 7.45, 18.3], [4.26, 10.53, 18.77], [4.04, 6.07, 19.48], [4.98, 9.65, 19.95], [6.62, 7.62, 20.41], [5.69, 8.77, 21.12], [8.04, 6.24, 21.59], [4.49, 8.11, 21.99], [6.62, 9.77, 22.02], [4.0, 11.11, 23.16], [6.93, 7.11, 23.36], [8.11, 9.03, 23.7], [5.72, 6.32, 24.09], [4.87, 7.37, 24.99], [5.65, 10.8, 25.0], [7.53, 9.19, 25.88], [6.46, 10.32, 26.34], [4.2, 7.86, 27.03], [5.39, 9.67, 27.36], [7.55, 5.96, 26.98], [6.16, 11.61, 7.28], [2.93, 13.94, 7.02], [5.85, 4.12, 7.64], [6.82, 12.91, 7.97], [5.69, 13.89, 8.7], [7.77, 12.39, 9.22], [5.16, 4.53, 9.64], [3.58, 11.32, 10.34], [5.21, 14.3, 10.84], [7.76, 5.03, 11.14], [4.5, 12.23, 11.34], [6.66, 13.57, 12.49], [5.46, 4.02, 12.52], [5.94, 11.5, 12.92], [7.58, 14.57, 13.39], [6.66, 15.72, 14.1], [3.58, 13.69, 14.56], [5.22, 11.67, 15.03], [4.3, 12.81, 15.74], [5.94, 15.89, 16.21], [7.81, 12.15, 16.61], [5.22, 13.81, 16.64], [7.36, 15.14, 17.87], [6.16, 5.58, 17.9], [6.64, 13.06, 18.3], [4.96, 4.93, 18.77], [3.34, 11.67, 19.48], [5.68, 4.04, 19.95], [5.92, 13.23, 20.41], [4.99, 14.37, 21.12], [7.34, 11.84, 21.59], [3.79, 13.72, 21.99], [5.92, 15.37, 22.02], [4.75, 5.5, 23.07], [6.15, 12.76, 23.34], [7.36, 14.62, 23.68], [4.94, 12.02, 24.13], [4.04, 13.1, 24.97], [6.32, 4.97, 24.87], [6.95, 14.84, 25.87], [5.71, 15.8, 26.25], [3.03, 13.63, 27.08], [4.75, 14.98, 27.26], [7.05, 11.62, 27.1], [-0.25, 10.04, 41.08], [6.28, 14.29, 41.08], [7.35, 5.87, 41.06], [4.48, 5.45, 39.55], [4.44, 14.68, 39.55], [7.38, 14.97, 38.75], [6.28, 5.18, 37.83], [8.4, 6.54, 37.83], [5.2, 13.57, 36.95], [6.67, 16.02, 36.02], [6.62, 6.91, 36.01], [5.16, 4.46, 35.09], [-0.28, 10.02, 34.19], [6.4, 14.27, 34.27], [7.28, 5.91, 33.15], [4.41, 5.65, 32.42], [4.61, 14.64, 32.65], [7.25, 14.74, 31.35], [4.85, 4.08, 30.73], [8.48, 6.59, 30.61], [5.07, 11.6, 28.83], [4.12, 12.85, 41.08], [1.91, 11.48, 41.08], [2.98, 3.07, 41.06], [0.11, 2.65, 39.55], [0.07, 11.88, 39.55], [3.01, 12.17, 38.75], [1.91, 2.38, 37.83], [4.03, 3.74, 37.83], [0.83, 10.76, 36.95], [2.3, 13.22, 36.02], [2.25, 4.11, 36.01], [0.79, 1.66, 35.09], [4.09, 12.88, 34.3], [1.9, 11.52, 34.21], [2.65, 3.52, 32.93], [-0.07, 2.7, 32.44], [0.06, 11.75, 32.4], [3.12, 12.42, 31.68], [1.64, 2.27, 30.66], [3.58, 2.61, 29.59], [1.14, 10.79, 29.48], [2.64, 5.84, 41.08], [0.43, 4.48, 41.08], [0.1, 7.27, 41.06], [5.96, 12.46, 39.55], [7.33, 10.48, 39.55], [1.53, 5.16, 38.75], [7.76, 12.19, 37.83], [1.15, 7.94, 37.83], [8.08, 9.36, 36.95], [0.81, 6.21, 36.02], [-0.64, 8.32, 36.01], [6.64, 11.47, 35.09], [2.66, 5.92, 34.28], [0.39, 4.43, 34.3], [0.35, 6.97, 33.07], [5.97, 12.55, 32.54], [7.41, 10.36, 32.5], [-0.15, 4.15, 29.94], [7.71, 12.14, 30.62], [1.14, 7.98, 30.61], [6.43, 5.25, 29.19], [7.0, 8.64, 41.08], [4.8, 7.28, 41.08], [4.46, 10.07, 41.06], [1.59, 9.65, 39.55], [2.96, 7.67, 39.55], [5.9, 7.97, 38.75], [3.39, 9.39, 37.83], [5.52, 10.74, 37.83], [3.71, 6.56, 36.95], [5.18, 9.02, 36.02], [3.73, 11.12, 36.01], [2.27, 8.66, 35.09], [6.94, 8.63, 34.2], [4.83, 7.29, 34.21], [4.44, 9.99, 33.36], [1.47, 9.74, 32.41], [2.99, 7.6, 32.36], [5.56, 7.97, 30.95], [3.25, 9.45, 30.7], [5.63, 10.74, 30.97], [2.78, 5.92, 29.78]], "largest_force_eV_per_A": 0.079}, "notes_on_the_results": {"warnings": ["The joined cell has rearranged, moving an atom of La in LaNi₂ by 4.5 Å, and another search could end elsewhere.", "The crystals have begun to react or mix, and the values include that. These atoms have lost at least half of their shortest bonds to their own crystal, and are bonded to the other: 1 Ni of LaNi₂ (from Ni to Y).", "Alone, the slab of LaNi₂ has rearranged, moving an atom of La by 3.2 Å. Its bare levels are that slab's, and the work is measured against it."]}, "run_times": ["structure search with the learned potential PET-MAD and D3 (260 atoms): 1,240 s on 16 vCPUs (AMD EPYC).", "r²SCAN+rVV10 potentials and edges of a bulk crystal in our DFT code (11 atoms): 6 s on 16 vCPUs (AMD EPYC).", "HSE06 band edges of a bulk crystal in our DFT code (11 atoms): 8 s on 16 vCPUs (AMD EPYC).", "r²SCAN+rVV10 relaxation of a slab in our DFT code, 6 runs (84 to 260 atoms): 173 to 1,935 s each on 16 vCPUs (AMD EPYC, Intel Xeon).", "r²SCAN+rVV10 single point of a slab in our DFT code, 3 runs (260 atoms): 477 to 776 s each on 60 vCPUs (AMD EPYC, Intel Xeon).", "r²SCAN+rVV10 single point of a slab in our DFT code, 3 runs (84 to 176 atoms): 193 to 292 s each on 16 vCPUs (AMD EPYC).", "r²SCAN+rVV10 relaxation of a slab in our DFT code (84 atoms): 1,580 s on 16 vCPUs (AMD EPYC).", "r²SCAN+rVV10 single point of a slab in our DFT code (84 atoms): 914 s on 16 vCPUs (AMD EPYC)."]}